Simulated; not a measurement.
{"formula": "Y2Pt9Al16", "space_group": "Immm", "property": "Bader charges", "method": {"name": "r²SCAN, with Bader's analysis of the density", "program": "our DFT code", "known_error": "In our tests on over 100 crystals, our DFT code's and VASP's mean charges of an element differed by 0.01 e in the median, and by about 0.3 e at most, in perchlorates, where our DFT code's match a calculation with all the electrons."}, "notes": ["Sites are numbered by element in the order of the structure's list, and are given only where an element's atoms differ by 0.05 e or more.", "A Bader charge is not an oxidation state: in a salt it's usually smaller, and in an alloy it also counts how the atoms share the space.", "Our own script averages the atoms' charges, and gives any maximum of the density on a bond between two like atoms of a non-metal or metalloid to those atoms.", "Electrons between the atoms, as in an electride, count as an atom's unless the density has a maximum there.", "The values leave out spin–orbit coupling."], "values": {"mean_charges_e": {"Y": 1.78, "Pt": -3.8, "Al": 1.92}, "charges_of_unlike_sites_e": {"Pt1": -3.74, "Pt2": -3.04, "Pt3": -4.5, "Pt4": -3.85, "Al1": 1.88, "Al2": 1.88, "Al3": 2.0, "Al4": 1.97, "Al5": 1.82}, "mean_basin_volumes_Å3": {"Y": 16.1, "Pt": 34.1, "Al": 6.7}}, "structure": {"cell": {"a": 4.119, "b": 11.932, "c": 18.186}, "sites": [["Y", "4i", 0, 0, 0.2283], ["Pt", "2a", 0, 0, 0], ["Pt", "4h", 0, 0.2489, 0.5], ["Pt", "4j", 0.5, 0, 0.3738], ["Pt", "8l", 0, 0.3162, 0.3399], ["Al", "4g", 0, 0.3864, 0], ["Al", "4j", 0.5, 0, 0.0881], ["Al", "8l", 0, 0.1191, 0.3913], ["Al", "8l", 0, 0.1704, 0.0799], ["Al", "8l", 0, 0.3088, 0.2044]], "relaxed_in": "r²SCAN", "starting_structure": "a guess, made by putting other elements into another crystal's structure, and relaxing or resizing it with learned potentials"}, "ground_state": {"method": "r²SCAN", "program": "our DFT code", "energy_above_hull_meV_per_atom": 12, "magnetic_order": "none"}, "run_times": {"this_property": ["Our DFT code, r²SCAN single point with Bader charges (27 atoms, 216 k-points): 46 s on 16 vCPUs (AMD EPYC)."]}}